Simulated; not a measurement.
{"property": "local vibrational modes of a defect", "host": "zircon, ZrSiO₄", "formula": "ZrSiO4", "defect": "P on a site of Si", "symbol": "P_Si", "charge": "+1", "space_group_of_the_host": "I4_1/amd", "series": ["Local modes of an atom on a site of Si in zircon, ZrSiO₄", "Local modes of P_Si in zircon, ZrSiO₄, by charge", "Local modes of P_Si(+1) across hosts"], "method": "Every value is calculated by DFT, and not measured, in the plane-wave PAW program VASP 6.6.1, and is in the meta-GGA r²SCAN unless it's under another method's name. The cell has 96 sites, on the lattice of r²SCAN in our DFT code, with one mean-value k-point, a cutoff of 500 eV and the PAW files O_GW_new, P_GW, Si and Zr_sv_GW. Its charge has a uniform background, and its forces no correction for that. Each run began with a rough one in PBEsol, from neutral atoms, whose mismatch in charge can set off a BRMIX warning there. The form and spin that it starts from were the lowest at this charge in HSE06, in a search of many sites, shapes and spins in our DFT code, on an earlier build, in which this charge is stable for some Fermi levels. That leaves out states whose carrier spreads into the host's bands. Such a search misses a lower form in about 4% of cases. r²SCAN relaxed that start, and moved the light atom (P#1) by ±0.02 Å along three axes. The other force constants began as the perfect supercell's in r²SCAN, with guessed springs for new bonds. Those that a local mode needs were then calculated, by further moves along it, until at least 95% of it lay along calculated moves. That analysis is by our own code. To compare methods, the screened hybrid HSE06 and the GGAs PBEsol and RPBE were each set to relax the defect in that cell, and to move it there along the highest of those modes, up to three (only the highest of a degenerate set), allowing for a small change in their shape. All keep that one lattice. Each method's own would change its values. There is no dispersion term, spin–orbit coupling, temperature or zero-point expansion of the lattice.", "lab_check": "For modes of heavier atoms, r²SCAN passed a check against 45 measured lines in semiconductors, with none in an oxide. It found no mode for one. Its harmonic values of the rest were 2.0% off on average and 9% at worst, and its changes between defects in one host were 8% off, with the right sign in 269 of the 270 that were over 3%. HSE06 was about 2% off, and PBEsol and RPBE 3 to 4% too low. Over both H and heavier atoms, 45 isotope shifts were 4.6% off. Most of the measured lines were read in abstracts, reviews and tables, and no mode in a gap of the host's bands was among them.", "known_error": "In 95 defects in oxides, nitrides and other crystals with wide gaps, a cell of about twice this size changed local modes by 0.5% on average and 2.6% at most, but for one that relaxed otherwise. A 2×2×2 k-mesh changed those of about 120 defects by 0.2% on average and 3% at most. Harder PAW files at 950 eV changed 115 defects' modes by 0.5% on average and 7% at most. Moving every atom changed three defects' by at most 0.2%. A mode near a band's edge can count as local in one cell and not in another, and one can be missed if it's weakly localised, above all in a gap, or if it lies mostly on a displaced neighbour. Under 1,000 cm⁻¹ HSE06's values, which come from its forces, are now and then rough. ", "definitions": "A local mode here lies outside the perfect crystal's phonon bands (over 1% above their top, or in a gap and 2.5% clear of them), and has at least 30% of its kinetic energy on the light atoms and their neighbours. The defect's other atoms may have modes of their own, which are given apart, and only where they were calculated and lie over 2% above the bands. The point group is that of the atoms within about 3 Å of the defect, to 0.05 Å. Modes that it makes degenerate are given as one, at their mean, since the cell's shape and its k-points can split them, and can lower the point group too. Wavenumbers are harmonic unless they're called anharmonic, and are for each element's commonest isotope. Whether a mode shows in infrared absorption or Raman scattering isn't calculated. A light atom's force constants and own wavenumbers are with every other atom held, along its three principal axes, and aren't lines of a spectrum. Its quartiles are those of the wavenumbers among which its kinetic energy along that axis is shared once all atoms move. Inside the host's bands these are rough, since they rest mostly on the perfect crystal's force constants, and are no sharp lines. A small v is a vacancy.", "structure_in_r²SCAN": {"shape": "One P lies on a 4-fold site of Si, with 4 O at 1.54 Å.", "point_group": "D2d", "atoms_Å": {"P#1": "0.000 0.000 0.000", "O#2": "0.000 -1.179 -0.989", "O#3": "-1.180 0.000 0.989", "O#4": "1.180 0.000 0.989", "O#5": "0.000 1.180 -0.989"}, "largest_force_left_eV/Å": 0.005}, "electrons_in_r²SCAN": {"net_spin_μB": 0, "least_gap_within_one_spin_at_the_k_point_eV": 5.2, "energies_of_other_net_spins_above_it_unrelaxed_eV": {"2 μB": 5.21}}, "top_of_the_host's_phonon_bands_in_r²SCAN": "1104 cm⁻¹, from the force constants of a perfect cell of 180 sites. Those lack the long-range field of the longest longitudinal optical waves, which may lie higher, or in a gap. Without that field a gap among the optical bands can also close, and a mode in it then isn't listed.", "local_modes": [{"r²SCAN_wavenumber_cm⁻¹": 1130, "degeneracy": 1, "lies": "2% above the host's phonon bands, but so near them that the longest longitudinal optical waves, which the cell lacks, may reach it", "shares_of_its_kinetic_energy": {"P#1": 0.3, "O#2": 0.11, "O#3": 0.11, "O#4": 0.11, "O#5": 0.11}, "moves_for_a_longest_of_1": {"P#1": "0.00 0.00 1.00", "O#2": "0.00 -0.68 -0.50", "O#3": "0.68 0.00 -0.50", "O#4": "-0.68 0.00 -0.50", "O#5": "0.00 0.67 -0.50"}, "changes_of_bonds_with_those_moves": {"P#1–O#2": 1.48, "P#1–O#3": -1.48, "P#1–O#5": 1.48, "P#1–O#4": -1.48}, "direction_of_P#1's_move": "0° from the c axis", "by_method_cm⁻¹": {"r²SCAN": 1130, "HSE06": 1139, "PBEsol": 1106, "RPBE": 1112}, "methods'_range_as_%_of_their_mean": 3.0}], "light_atoms_in_r²SCAN": [{"atom": "P#1", "neighbours_Å": {"O#2": 1.539, "O#3": 1.539, "O#5": 1.539, "O#4": 1.539}, "principal_axes": [{"axis": "0.00 0.00 1.00", "force_constant_eV/Å²": 73.8, "own_wavenumber_cm⁻¹": 805, "quartiles_cm⁻¹": [360, 680, 1130]}, {"axis": "1.00 0.03 0.00", "force_constant_eV/Å²": 56.6, "own_wavenumber_cm⁻¹": 705, "quartiles_cm⁻¹": [330, 530, 1040]}, {"axis": "-0.03 1.00 0.00", "force_constant_eV/Å²": 56.5, "own_wavenumber_cm⁻¹": 704, "quartiles_cm⁻¹": [330, 530, 1040]}]}], "bonds_by_method_Å": {"mean from P#1 to O#2, O#3, O#5 and O#4": {"r²SCAN": 1.539, "HSE06": 1.539, "PBEsol": 1.55, "RPBE": 1.551}}, "host_crystal": {"primitive_cell_Å": ["3.3114 3.3114 2.9940", "-3.3114 -3.3114 2.9940", "3.3114 -3.3114 -2.9940"], "supercell_matrices": {"96 sites": [[2, 0, 0], [0, 2, 0], [0, 0, 2]]}}, "run_times": ["r²SCAN relaxation, force constants and local modes, in VASP, in the small cell (96 atoms): 3,095 s on 16 vCPUs (AMD EPYC).", "HSE06 relaxation and displacements, in VASP, in the small cell (96 atoms): 2,332 s on 32 vCPUs (AMD EPYC).", "PBEsol relaxation and displacements, in VASP, in the small cell (96 atoms): 446 s on 16 vCPUs (Intel Xeon).", "RPBE relaxation and displacements, in VASP, in the small cell (96 atoms): 441 s on 16 vCPUs (Intel Xeon).", "r²SCAN single point at another spin, in VASP, in the small cell (96 atoms): 602 s on 16 vCPUs (AMD EPYC)."]}